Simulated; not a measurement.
{"material": "I-43d Y₂C₃(110) on P-42₁m BaS₃(001)", "family": "metals on semiconductors and insulators", "design": {"substrate": "BaS3", "film": "Y2C3", "fit": 1}, "method": "One abrupt interface between two stoichiometric slabs in vacuum, at 0 K, with the film strained to the substrate. Indices are on the axes of each space group's standard setting. Each crystal was relaxed beforehand in r²SCAN+rVV10 in VASP. The learned potential PET-MAD ranked its faces and endings, and with D3 chose the arrangement, and but for magnetic metals and some other magnets set the film's thinning and inner displacements and each slab's far face, which DFT holds as they are. r²SCAN+rVV10 in our DFT code (PAW, 480 eV, dipole correction) relaxed up to 6 Å on each side of the interface, and the same atoms of each slab alone, for up to three pairs of endings. The values are those of the pair with the highest work of separation less the cost of its two cuts, which is the potential's less what the bare slabs gain in DFT. Band edges are those of the unstrained bulk crystals in HSE06, plus any spin–orbit shift from r²SCAN in VASP, lined up by the atoms' potentials in each slab's middle, and followed to the interface along any field there.", "check_against_measurements": {"summary": "The barriers were compared with published measurements on 249 pairs, whatever face was measured and with a pair's two barriers related by its measured gap, and were 0.45 eV off for electrons and 0.53 for holes (root mean square), with the largest misses on wide gaps. Their differences between two substrates under one metal beat predicting none, though for electrons only narrowly without the gaps of over 5 eV, but those between two metals on one substrate didn't: they were 0.44 eV off against 0.38, though 70% of those measured at 0.2 eV or more had the right sign. The works were compared with those of 62 pairs, mostly from liquid drops on ceramics or glass and then raised by 28% (the median by which the solid metals' calculated surface energies exceed their liquids' measured surface tensions), and were 0.76 J/m² too high on average, most of all on nitrides, SiC and diamond, and their differences were worse than predicting none (1.04 against 0.54 J/m²). The dipole is unchecked. Where two metals' barriers were calculated to differ by 0.65 eV or more, the measured difference was typically a third of that, so a ranking of metals is the calculation's, and may not hold in real contacts. The 25 electron barriers that were calculated at 0.6 eV or less, with 1.5 eV or more for holes, were 0.5 eV too low on average. About a fifth of the library was added after this comparison: most of its magnets, ordered alloys and semimetals, every crystal of over 24 atoms, and those with Pr, Nd or a noble gas. Eleven electron barriers with those metals, seven of them Cr's, were then 0.77 eV off, or 0.43 without Cr on BN, which was 2.2 eV too low. Three more were stopped unfinished.", "properties": {"electron barrier": {"bar": "missed, with an error in a change of substrate of 0.63 eV, against a bar of 0.40 and 1.31 for predicting no change", "least_change_taken_as_resolved": "0.65 eV"}, "hole barrier": {"bar": "missed, with an error in a change of substrate of 0.80 eV, against a bar of 0.40 and 1.71 for predicting no change", "least_change_taken_as_resolved": "0.8 eV"}}, "failed": {"a barrier's change between two metals on one substrate": "an error of 0.44 eV, against a bar of 0.40 and 0.38 for predicting no change", "work of separation": "an error in a change of 1.04 J/m², against a bar of 0.45 and 0.54 for predicting no change"}}, "known_limit": "Against measurements of liquid metals on crystals with a gap, this method's works of separation did worse than predicting no change. They are those of ideal, clean faces, and can be many times the measured ones, above all on diamond, SiC and nitrides.", "warnings": ["Nothing tests how far the two crystals would react in time, or whether this interface could be grown. Other faces, endings or oxygen contents can give very different values."], "caution": "Some of these results are doubtful; see the notes after them.", "substrate": {"formula": "BaS3", "space_group": "P-42_1m", "lattice_lengths_A": [6.869, 6.869, 4.164], "face": "(001)", "cells_in_the_ending": 1, "outer_planes_before_relaxing": "S₂, S at 1.1 Å, Ba₂ at 2.0 Å, S at 2.9 Å (the cut goes through a plane of S₄, and leaves it partly filled, with S₂)", "on_the_relaxed_bare_face": "each element's outermost atom lies at a depth of 0.0 Å for S and 1.8 Å for Ba", "hse06_gap_eV": 2.45, "r2scan_rvv10_gap_without_spin_orbit_coupling_eV": 1.77, "spin_orbit_coupling_included": true, "bare_ionisation_energy_eV": 6.48, "bare_electron_affinity_eV": 4.02}, "film": {"formula": "Y2C3", "space_group": "I-43d", "lattice_lengths_A": [8.221, 8.221, 8.221], "face": "(110)", "cells_in_the_ending": 1, "outer_planes_before_relaxing": "Y₂C, Y at 0.6 Å, C₃ at 1.4 Å, C at 1.7 Å", "on_the_relaxed_bare_face": "each element's outermost atom lies at a depth of 0.0 Å for Y and 0.3 Å for C", "note": "The lattice lengths are the unstrained crystal's, and the bare levels the strained film's.", "bare_work_function_eV": 3.14}, "fit": "3 cells of Y₂C₃(110) on 3 of BaS₃(001), with [1-1-1] along [100], in 141.5 Å² and 240 atoms; the film is strained by +2.3% and −3.5% in the plane and +1.2% along its normal", "values": {"electron_barrier_eV": 0.39, "hole_barrier_eV": 2.06, "work_of_separation_J_per_m2": 3.38, "shortest_distance_across_A": 2.61, "interface_dipole_eV": -1.27}, "standard_errors": {}, "definitions": {"electron_barrier_eV": "The substrate's conduction edge less the Fermi level.", "hole_barrier_eV": "The Fermi level less the substrate's valence edge.", "work_of_separation_J_per_m2": "The energy to part the interface into two relaxed slabs, with the film still strained.", "shortest_distance_across_A": "The shortest distance between an atom of the substrate and one of the film.", "interface_dipole_eV": "How far joining raises the film's levels against the substrate's, from where a common vacuum level puts them."}, "search": ["the learned potential PET-MAD, with D3's dispersion, relaxed 48 placings of 3 pairs of endings, and has a work of separation of 3.19 J/m² for this one", "BaS₃ ends, before relaxing and in one cell of its face, in S₂, S at 1.1 Å, Ba₂ at 2.0 Å, S at 2.9 Å (the cut goes through a plane of S₄, and leaves it partly filled, with S₂)", "Y₂C₃ ends, before relaxing and in one cell of its face, in Y₂C, Y at 0.6 Å, C₃ at 1.4 Å, C at 1.7 Å"], "other_endings": ["in the same DFT with Y₂C₃ ending in YC, Y at 0.6 Å, C₃ at 1.4 Å, C at 1.7 Å (the cut goes through a plane of Y₂C₂, and leaves it partly filled, with YC), which ranks 1.17 J/m² behind: electron barrier 0.40 eV, hole barrier 2.06 eV, dipole −1.85 eV and work of separation 2.34 J/m², with a bare work function of 2.57 eV for Y₂C₃ and Y–S nearest across (its joined cell's furthest atom, of S, moved 2.95 Å; less sure, for a rearranged joined cell, a rearranged bare slab, the start of a reaction or of mixing and a slab that may have changed form)"], "bonding": "shortest distance across 2.61 Å (Y–S, the film's atom first); contacts within 1.17 times their covalent radii and 0.7 Å of both atoms' shortest: Y–S 19.1 per nm² at 2.61–3.16 Å", "structure": {"cell_A": [[6.869, 0.0, 0.0], [0.0, 20.607, 0.0], [0.0, 0.0, 48.0]], "symbols": "S S S Ba Ba S S S S S S Ba Ba S S S S S S Ba Ba S S S S S S Ba Ba S S S S S S Ba Ba S S S S S S Ba Ba S S S S S S Ba Ba S S S S S S Ba Ba S S S S S S Ba Ba S S S S S S Ba Ba S S S S S S Ba Ba S S S S S S Ba Ba S S S S S S Ba Ba S S S S S S Ba Ba S S S S S S Ba Ba S S S C Y C C C C Y C Y Y C Y C C C C Y C Y Y C Y C C C C Y C Y Y C Y C C C C Y C Y Y C Y C C C C Y C Y Y C Y C C C C Y C Y Y C Y C C C C Y C Y Y C Y C C C C Y C Y Y C Y C C C C Y C Y Y C Y C C C C Y C Y Y C Y C C C C Y C Y Y C Y C C C C Y C Y Y", "substrate_atoms": 120, "positions_from_the_learned_potential_A": [[1.2, 4.65, 7.28], [5.65, 2.23, 7.26], [6.86, 3.44, 8.44], [6.86, 0.01, 9.13], [3.43, 3.44, 9.13], [3.44, 0.0, 10.0], [2.2, 1.24, 11.1], [4.67, 5.63, 11.1], [1.24, 4.68, 11.36], [5.62, 2.19, 11.36], [6.87, 3.43, 12.48], [0.0, 0.0, 13.34], [3.43, 3.43, 13.34], [3.43, 0.0, 14.2], [2.2, 1.23, 15.33], [4.67, 5.64, 15.33], [1.23, 4.67, 15.52], [5.64, 2.2, 15.52], [0.0, 3.43, 16.64], [0.0, 0.0, 17.5], [3.43, 3.43, 17.5], [3.43, 0.0, 18.37], [2.2, 1.23, 19.49], [4.67, 5.64, 19.49], [1.23, 4.67, 19.68], [5.64, 2.2, 19.68], [0.0, 3.43, 20.8], [0.0, 0.0, 21.67], [3.43, 3.43, 21.67], [3.45, 0.01, 22.49], [2.31, 1.27, 23.7], [4.65, 5.61, 23.71], [1.34, 4.6, 23.87], [5.58, 2.25, 23.94], [0.05, 3.43, 25.0], [0.19, 0.09, 25.65], [3.49, 3.59, 26.03], [1.31, 18.79, 27.96], [1.16, 1.8, 28.76], [5.89, 5.0, 27.97], [1.2, 11.52, 7.28], [5.65, 9.1, 7.26], [6.86, 10.31, 8.44], [6.86, 6.88, 9.13], [3.43, 10.31, 9.13], [3.44, 6.87, 10.0], [2.2, 8.11, 11.1], [4.67, 12.5, 11.1], [1.24, 11.54, 11.36], [5.62, 9.06, 11.36], [6.87, 10.3, 12.48], [0.0, 6.87, 13.34], [3.43, 10.3, 13.34], [3.43, 6.87, 14.2], [2.2, 8.1, 15.33], [4.67, 12.51, 15.33], [1.23, 11.53, 15.52], [5.64, 9.07, 15.52], [0.0, 10.3, 16.64], [0.0, 6.87, 17.5], [3.43, 10.3, 17.5], [3.43, 6.87, 18.37], [2.2, 8.1, 19.49], [4.67, 12.51, 19.49], [1.23, 11.53, 19.68], [5.64, 9.07, 19.68], [0.0, 10.3, 20.8], [0.0, 6.87, 21.67], [3.43, 10.3, 21.67], [3.47, 6.84, 22.5], [2.21, 8.07, 23.61], [4.63, 12.43, 23.74], [1.33, 11.42, 24.31], [5.62, 9.07, 24.01], [6.85, 10.18, 25.28], [0.0, 6.76, 25.64], [3.38, 9.72, 26.02], [2.53, 6.47, 27.35], [5.87, 8.6, 28.99], [4.12, 12.03, 27.95], [1.2, 18.39, 7.28], [5.65, 15.97, 7.26], [6.86, 17.18, 8.44], [6.86, 13.75, 9.13], [3.43, 17.18, 9.13], [3.44, 13.74, 10.0], [2.2, 14.98, 11.1], [4.67, 19.36, 11.1], [1.24, 18.41, 11.36], [5.62, 15.93, 11.36], [6.87, 17.17, 12.48], [0.0, 13.74, 13.34], [3.43, 17.17, 13.34], [3.43, 13.74, 14.2], [2.2, 14.97, 15.33], [4.67, 19.38, 15.33], [1.23, 18.4, 15.52], [5.64, 15.94, 15.52], [0.0, 17.17, 16.64], [0.0, 13.74, 17.5], [3.43, 17.17, 17.5], [3.43, 13.74, 18.37], [2.2, 14.97, 19.49], [4.67, 19.38, 19.49], [1.23, 18.4, 19.68], [5.64, 15.94, 19.68], [0.0, 17.17, 20.8], [0.0, 13.74, 21.67], [3.43, 17.17, 21.67], [3.41, 13.7, 22.6], [2.15, 14.91, 23.75], [4.73, 19.4, 23.6], [1.24, 18.32, 23.93], [5.53, 15.94, 23.99], [6.83, 17.13, 25.08], [6.67, 13.68, 25.73], [3.58, 17.65, 25.93], [4.02, 15.63, 28.88], [2.37, 15.29, 27.53], [4.62, 20.27, 27.38], [1.5, 2.58, 40.74], [5.62, 17.86, 40.6], [0.5, 1.95, 40.29], [0.98, 17.93, 39.59], [1.15, 19.2, 39.52], [4.67, 19.67, 39.46], [5.38, 1.79, 38.9], [4.24, 20.22, 38.36], [1.91, 0.8, 38.5], [3.11, 17.91, 38.32], [3.25, 3.1, 38.55], [6.41, 19.04, 37.58], [3.54, 2.77, 37.27], [0.27, 2.14, 37.08], [6.31, 1.13, 36.7], [1.92, 19.61, 36.68], [4.17, 0.18, 35.97], [2.55, 18.79, 35.86], [4.32, 17.0, 35.32], [0.88, 16.99, 35.46], [6.0, 18.85, 35.1], [0.73, 0.15, 34.82], [5.11, 19.25, 34.18], [2.92, 1.05, 34.04], [3.66, 2.17, 33.81], [0.21, 2.7, 33.69], [2.97, 19.04, 33.05], [6.46, 3.01, 32.53], [6.45, 17.99, 32.5], [5.26, 0.81, 32.54], [0.75, 20.21, 32.48], [1.8, 1.89, 31.92], [1.21, 20.01, 31.24], [4.72, 19.32, 31.09], [3.93, 18.38, 30.7], [3.96, 2.15, 30.71], [1.88, 17.11, 29.96], [4.87, 1.49, 30.09], [6.39, 20.33, 29.37], [2.95, 20.47, 29.43], [6.08, 9.45, 40.74], [3.33, 4.12, 40.6], [5.08, 8.82, 40.29], [5.56, 4.19, 39.59], [5.72, 5.46, 39.52], [2.38, 5.93, 39.46], [3.09, 8.66, 38.9], [1.96, 6.49, 38.36], [6.49, 7.67, 38.5], [0.82, 4.17, 38.32], [0.96, 9.97, 38.55], [4.12, 5.3, 37.58], [1.25, 9.64, 37.27], [4.85, 9.01, 37.08], [4.02, 8.0, 36.7], [6.5, 5.88, 36.68], [1.88, 7.05, 35.97], [0.26, 5.06, 35.86], [2.03, 3.26, 35.32], [5.46, 3.25, 35.46], [3.71, 5.11, 35.1], [5.3, 7.04, 34.8], [2.82, 5.54, 34.18], [0.58, 7.95, 34.07], [1.43, 9.0, 33.89], [4.75, 9.58, 33.66], [0.65, 5.27, 33.09], [4.19, 9.87, 32.45], [4.08, 4.25, 32.51], [2.99, 7.71, 32.52], [5.3, 6.52, 32.2], [6.42, 8.79, 31.95], [5.83, 5.81, 31.21], [2.43, 5.59, 31.08], [1.78, 4.49, 30.89], [1.68, 8.84, 30.69], [6.36, 3.51, 30.16], [2.64, 8.38, 29.99], [4.21, 6.57, 29.44], [0.81, 6.61, 29.46], [3.79, 16.31, 40.74], [1.04, 10.99, 40.6], [2.79, 15.69, 40.29], [3.27, 11.06, 39.59], [3.44, 12.33, 39.52], [0.09, 12.8, 39.46], [0.8, 15.52, 38.9], [6.53, 13.35, 38.36], [4.2, 14.53, 38.5], [5.4, 11.04, 38.32], [5.54, 16.83, 38.55], [1.83, 12.17, 37.58], [5.82, 16.51, 37.27], [2.56, 15.88, 37.08], [1.73, 14.87, 36.7], [4.21, 12.74, 36.68], [6.46, 13.92, 35.97], [4.84, 11.93, 35.86], [6.61, 10.13, 35.32], [3.17, 10.12, 35.46], [1.42, 11.98, 35.1], [3.03, 13.89, 34.84], [0.58, 12.47, 34.16], [5.14, 14.86, 34.12], [6.0, 15.89, 33.86], [2.43, 16.52, 33.6], [5.25, 12.07, 33.06], [1.97, 16.8, 32.36], [1.85, 11.16, 32.52], [0.83, 14.62, 32.59], [2.92, 13.42, 32.19], [4.19, 15.56, 31.95], [3.92, 13.08, 31.3], [0.67, 11.9, 30.4], [6.6, 11.34, 31.1], [6.36, 15.73, 30.66], [4.11, 10.32, 30.13], [0.47, 15.02, 30.14], [2.25, 13.49, 29.58], [5.6, 13.34, 29.76]], "relaxed_positions_A": [[1.2, 4.65, 7.28], [5.65, 2.23, 7.26], [6.86, 3.44, 8.44], [6.86, 0.01, 9.13], [3.43, 3.44, 9.13], [3.44, 0.0, 10.0], [2.2, 1.24, 11.1], [4.67, 5.63, 11.1], [1.24, 4.68, 11.36], [5.62, 2.19, 11.36], [6.87, 3.43, 12.48], [0.0, 0.0, 13.34], [3.43, 3.43, 13.34], [3.43, 0.0, 14.2], [2.2, 1.23, 15.33], [4.67, 5.64, 15.33], [1.23, 4.67, 15.52], [5.64, 2.2, 15.52], [0.0, 3.43, 16.64], [0.0, 0.0, 17.5], [3.43, 3.43, 17.5], [3.43, 0.0, 18.37], [2.2, 1.23, 19.49], [4.67, 5.64, 19.49], [1.23, 4.67, 19.68], [5.64, 2.2, 19.68], [0.0, 3.43, 20.8], [0.0, 0.0, 21.67], [3.43, 3.43, 21.67], [3.48, 0.01, 22.46], [2.3, 1.29, 23.6], [4.67, 5.62, 23.67], [1.35, 4.62, 23.94], [5.55, 2.31, 23.96], [0.02, 3.46, 25.04], [0.19, 0.08, 25.57], [3.56, 3.8, 26.28], [1.39, 19.15, 27.9], [1.35, 2.18, 28.9], [5.87, 5.34, 28.03], [1.2, 11.52, 7.28], [5.65, 9.1, 7.26], [6.86, 10.31, 8.44], [6.86, 6.88, 9.13], [3.43, 10.31, 9.13], [3.44, 6.87, 10.0], [2.2, 8.11, 11.1], [4.67, 12.5, 11.1], [1.24, 11.54, 11.36], [5.62, 9.06, 11.36], [6.87, 10.3, 12.48], [0.0, 6.87, 13.34], [3.43, 10.3, 13.34], [3.43, 6.87, 14.2], [2.2, 8.1, 15.33], [4.67, 12.51, 15.33], [1.23, 11.53, 15.52], [5.64, 9.07, 15.52], [0.0, 10.3, 16.64], [0.0, 6.87, 17.5], [3.43, 10.3, 17.5], [3.43, 6.87, 18.37], [2.2, 8.1, 19.49], [4.67, 12.51, 19.49], [1.23, 11.53, 19.68], [5.64, 9.07, 19.68], [0.0, 10.3, 20.8], [0.0, 6.87, 21.67], [3.43, 10.3, 21.67], [3.46, 6.84, 22.49], [2.23, 8.1, 23.59], [4.53, 12.47, 23.48], [1.39, 11.35, 24.14], [5.56, 9.1, 23.98], [6.9, 10.17, 25.16], [0.03, 6.85, 25.66], [3.37, 9.76, 26.24], [2.63, 6.77, 27.26], [5.92, 9.12, 28.73], [4.09, 12.46, 27.84], [1.2, 18.39, 7.28], [5.65, 15.97, 7.26], [6.86, 17.18, 8.44], [6.86, 13.75, 9.13], [3.43, 17.18, 9.13], [3.44, 13.74, 10.0], [2.2, 14.98, 11.1], [4.67, 19.36, 11.1], [1.24, 18.41, 11.36], [5.62, 15.93, 11.36], [6.87, 17.17, 12.48], [0.0, 13.74, 13.34], [3.43, 17.17, 13.34], [3.43, 13.74, 14.2], [2.2, 14.97, 15.33], [4.67, 19.38, 15.33], [1.23, 18.4, 15.52], [5.64, 15.94, 15.52], [0.0, 17.17, 16.64], [0.0, 13.74, 17.5], [3.43, 17.17, 17.5], [3.43, 13.74, 18.37], [2.2, 14.97, 19.49], [4.67, 19.38, 19.49], [1.23, 18.4, 19.68], [5.64, 15.94, 19.68], [0.0, 17.17, 20.8], [0.0, 13.74, 21.67], [3.43, 17.17, 21.67], [3.31, 13.8, 22.44], [2.14, 14.93, 23.71], [4.71, 19.4, 23.59], [1.28, 18.41, 23.77], [5.58, 16.0, 23.97], [6.94, 17.22, 24.99], [6.47, 13.38, 25.64], [3.55, 17.56, 26.13], [3.89, 16.18, 29.02], [0.54, 15.15, 27.64], [4.69, 20.43, 27.32], [1.57, 3.03, 40.69], [5.69, 18.31, 40.55], [0.58, 2.41, 40.24], [1.06, 18.39, 39.55], [1.22, 19.65, 39.47], [4.75, 20.12, 39.41], [5.45, 2.24, 38.85], [4.32, 20.68, 38.31], [1.99, 1.25, 38.45], [3.18, 18.36, 38.27], [3.33, 3.55, 38.5], [6.49, 19.49, 37.54], [3.61, 3.23, 37.22], [0.34, 2.59, 37.03], [6.38, 1.58, 36.65], [2.0, 20.07, 36.63], [4.25, 0.63, 35.93], [2.63, 19.25, 35.81], [4.39, 17.45, 35.27], [0.96, 17.44, 35.41], [6.07, 19.31, 35.05], [0.77, 0.6, 34.79], [5.22, 19.75, 34.12], [3.1, 1.36, 33.78], [3.81, 2.5, 33.97], [0.35, 3.09, 33.67], [2.98, 19.56, 33.03], [6.55, 3.47, 32.56], [6.48, 18.48, 32.44], [5.36, 1.27, 32.49], [0.72, 20.72, 32.15], [1.89, 2.33, 31.87], [1.31, 20.06, 31.14], [4.81, 19.77, 30.99], [4.01, 18.76, 30.89], [4.21, 2.8, 30.71], [1.88, 17.73, 30.03], [4.88, 1.92, 30.05], [6.46, 20.73, 29.44], [3.11, 20.8, 29.37], [6.15, 9.9, 40.69], [3.4, 4.58, 40.55], [5.16, 9.28, 40.24], [5.63, 4.65, 39.55], [5.8, 5.92, 39.47], [2.46, 6.38, 39.41], [3.16, 9.11, 38.85], [2.03, 6.94, 38.31], [6.57, 8.12, 38.45], [0.89, 4.63, 38.27], [1.04, 10.42, 38.5], [4.2, 5.76, 37.54], [1.32, 10.09, 37.22], [4.92, 9.46, 37.03], [4.09, 8.45, 36.65], [6.58, 6.33, 36.63], [1.96, 7.5, 35.93], [0.34, 5.51, 35.81], [2.11, 3.72, 35.27], [5.54, 3.71, 35.41], [3.78, 5.57, 35.05], [5.35, 7.46, 34.78], [2.9, 5.97, 34.12], [0.72, 8.3, 33.88], [1.53, 9.37, 33.97], [4.9, 10.02, 33.6], [0.7, 5.76, 32.99], [4.21, 10.35, 32.48], [4.16, 4.73, 32.41], [3.05, 8.18, 32.45], [5.27, 6.96, 32.16], [6.47, 9.18, 31.84], [6.1, 6.6, 31.17], [2.57, 6.04, 30.93], [1.91, 4.9, 30.94], [1.74, 9.31, 30.66], [6.51, 3.86, 30.12], [2.71, 8.95, 29.89], [4.3, 7.1, 29.46], [0.91, 7.08, 29.47], [3.86, 16.77, 40.69], [1.11, 11.44, 40.55], [2.87, 16.14, 40.24], [3.35, 11.52, 39.55], [3.51, 12.79, 39.47], [0.17, 13.25, 39.41], [0.88, 15.98, 38.85], [6.61, 13.81, 38.31], [4.28, 14.99, 38.45], [5.47, 11.49, 38.27], [5.62, 17.29, 38.5], [1.91, 12.62, 37.54], [5.9, 16.96, 37.22], [2.63, 16.33, 37.03], [1.8, 15.32, 36.65], [4.29, 13.2, 36.63], [6.54, 14.37, 35.93], [4.92, 12.38, 35.81], [6.68, 10.58, 35.27], [3.25, 10.58, 35.41], [1.49, 12.44, 35.05], [3.09, 14.3, 34.81], [0.67, 12.89, 34.08], [5.41, 14.99, 33.72], [6.0, 16.15, 34.03], [2.67, 16.73, 33.65], [5.3, 12.59, 32.97], [1.74, 17.42, 32.97], [1.9, 11.63, 32.4], [0.88, 15.01, 32.64], [3.02, 13.81, 32.17], [4.24, 16.05, 31.89], [3.9, 13.57, 31.15], [0.61, 12.48, 30.34], [6.54, 11.85, 30.99], [6.6, 16.5, 30.87], [4.27, 10.84, 30.03], [0.61, 15.66, 30.4], [2.19, 14.06, 29.37], [5.65, 14.09, 29.53]], "largest_force_eV_per_A": 0.13}, "notes_on_the_results": {"warnings": ["BaS₃'s bare levels, and so the dipole, are those of its partly filled plane, and may be far from a real surface's. So may the line-up, where the crystals hardly bond.", "The joined cell has rearranged, moving an atom of S in BaS₃ by 3.4 Å, and another search could end elsewhere.", "The crystals have begun to react or mix, and the values include that. These atoms have lost at least half of their shortest bonds to their own crystal, and are bonded to the other: 9 S of BaS₃ (from S to Y).", "In the joined cell, through much of the slab of Y₂C₃, some distances between neighbours have changed by about 0.3 Å beyond any strain, so it may no longer have the structure that is named."]}, "run_times": ["structure search with the learned potential PET-MAD and D3 (240 atoms): 920 s on 16 vCPUs (AMD EPYC).", "r²SCAN+rVV10 potentials and edges of a bulk crystal in our DFT code (8 atoms): 10 s on 16 vCPUs (Intel Xeon).", "HSE06 band edges of a bulk crystal in our DFT code (8 atoms): 15 s on 16 vCPUs (Intel Xeon).", "r²SCAN+rVV10 relaxation of a slab in our DFT code, 5 runs (120 to 240 atoms): 128 to 3,887 s each on 16 vCPUs (AMD EPYC, Intel Xeon).", "r²SCAN+rVV10 single point of a slab in our DFT code, 2 runs (240 atoms): 341 to 418 s each on 60 vCPUs (Intel Xeon).", "r²SCAN+rVV10 single point of a slab in our DFT code, 2 runs (120 atoms): 163 to 207 s each on 16 vCPUs (Intel Xeon).", "r²SCAN+rVV10 relaxation of a slab in our DFT code (120 atoms): 1,562 s on 16 vCPUs (Intel Xeon).", "r²SCAN+rVV10 single point of a slab in our DFT code (120 atoms): 568 s on 16 vCPUs (Intel Xeon)."]}